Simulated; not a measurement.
{"formula": "Fr3Ag3Bi2", "space_group": "R-3m", "property": "relaxed structure and formation energy", "method": {"name": "r²SCAN+rVV10", "program": "dft", "known_error": "On compounds with a large volume per atom in our tests, it missed measured formation enthalpies by 0.06 eV per atom and volumes by 1.7% on average."}, "notes": ["A learned potential took the relaxation's first steps, and DFT finished it. No distortion of lower symmetry was looked for, except any that an order of spins or orbitals brings, so the crystal may be unstable against one.", "The values with spin–orbit coupling rest on a further run, with no atom moved. All the others leave it out.", "The hull is built from a list of measured and predicted phases of these elements, in the same method. Most of those were relaxed by a learned potential and then loosely by DFT, which in a few left the potential's cell as it was.", "A label such as Fr1 counts that element's sites, in the structure's order.", "Our list of phases has no other structure of this formula, so none was compared.", "Nearly all the compounds of Fr from which the hull is built are copies of like elements' compounds, so a missing competing phase is likelier than usual.", "Francium has no stable isotope, so this crystal is radioactive.", "The gap in r²SCAN+rVV10 is typically 20 to 30% too narrow, by our tests.", "With spin–orbit coupling a gap in r²SCAN+rVV10 is usually too narrow, so it needn't be nearer the real one than the gap without."], "structure": {"cell": {"a": 6.773, "c": 23.528}, "sites": [["Fr", "3a", 0, 0, 0], ["Fr", "6c", 0, 0, 0.4151], ["Ag", "9d", 0.5, 0, 0.5], ["Bi", "6c", 0, 0, 0.2506]], "relaxed_in": "r²SCAN+rVV10", "before_relaxation": {"source": "a guess, made by putting other elements into another crystal's structure, with its cell estimated from like compounds, by learned potentials and a fit to DFT's volumes", "space_group": "R-3m", "cell": {"a": 6.886, "c": 23.842}, "sites": [["Fr", "3a", 0, 0, 0], ["Fr", "6c", 0, 0, 0.4167], ["Ag", "9d", 0.5, 0, 0.5], ["Bi", "6c", 0, 0, 0.2509]]}}, "values": {"formation_energy_eV_per_atom": -0.286, "energy_above_hull_meV_per_atom": 22, "band_gap_eV": 1.25, "gap_is_direct": false, "least_direct_gap_eV": 1.53, "density_g_per_cm3": 7.52, "volume_Å3_per_atom": 38.95, "magnetic_order": "none", "formation_energy_with_spin_orbit_eV_per_atom": -0.279, "band_gap_with_spin_orbit_eV": 1.08, "least_direct_gap_with_spin_orbit_eV": 1.39, "dimensions_of_bonding": 3, "is_polar": false, "nearest_neighbours_Å": {"Ag–Bi": 2.78, "Fr–Bi": 3.87, "Fr–Fr": 4.0}, "neighbours": {"Fr1": "6 Fr at 4.36 Å, 6 Bi at 4.37 Å and 6 Ag at 4.38 Å", "Fr2": "4 Bi (1 at 3.87 and 3 at 3.91 Å), 6 Ag at 3.93 Å and 4 Fr (1 at 4.00 and 3 at 4.36 Å)", "Ag": "2 Bi at 2.78 Å (180° apart), 4 Ag at 3.39 Å and 6 Fr (4 at 3.93 and 2 at 4.38 Å)", "Bi": "3 Ag at 2.78 Å and 7 Fr (1 at 3.87, 3 at 3.91 and 3 at 4.37 Å)"}, "lowest_mixture_of_other_formulas": [{"formula": "Fr2AgBi", "space_group": "Cmcm", "share_of_atoms": 0.5, "formation_energy_eV_per_atom": -0.376, "structure_is_by_analogy": true}, {"formula": "FrBi", "space_group": "P2_1/c", "share_of_atoms": 0.25, "formation_energy_eV_per_atom": -0.482, "structure_is_by_analogy": true}, {"formula": "Ag", "share_of_atoms": 0.25}], "energy_above_that_mixture_meV_per_atom": 22}, "notes_on_the_results": {"notes": ["The formation energy is relative to bcc Fr (a calculated form, as the solid has never been made), fcc Ag and rhombohedral Bi.", "The relaxed crystal is itself among the listed phases, one built by analogy with a form of Cs₃Ag₃Bi₂.", "No moments survive from a start with parallel spins.", "The band gap is indirect, from a point near k = (0.22, 0.39, 1) to Γ. The least direct gap lies at the zone-boundary point k = (0, 0.5, 1). Here k is in the reciprocal axes of the conventional cell."]}, "run_times": {"relaxation_and_ground_state": ["The learned potential PET-MAD, first guess at the structure, which DFT may not use (8 atoms): 10 s on 4 vCPUs (AMD EPYC).", "r²SCAN+rVV10 single point, 2 runs (8 atoms): 32 s (25 k-points) and 56 s (36 k-points, spin-polarised) on 4 vCPUs (Intel Xeon).", "r²SCAN+rVV10 relaxation (8 atoms, 36 k-points, 9 steps): 2.9 min on 4 vCPUs (Intel Xeon).", "r²SCAN+rVV10 relaxation (8 atoms, 196 k-points, 4 steps): 48 s on 16 vCPUs (Intel Xeon).", "r²SCAN+rVV10 single point with band energies, 3 runs (8 atoms, 36 k-points): from 33 s (bands at 15 k-points) to 56 s (bands at 40 k-points) on 4 vCPUs (Intel Xeon), summing to 2.1 min.", "r²SCAN+rVV10+SOC single point with band energies, 2 runs (8 atoms, 25 k-points): 49 s (bands at 7 k-points) and 6.6 min (with a search for the band edges over many further k-points) on 16 vCPUs (Intel Xeon).", "Together these used 2.6 vCPU-hours."]}}